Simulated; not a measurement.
{"material": "Fm-3m NiSi₂(110) on I-42d CuBSe₂(101)", "family": "metals on semiconductors and insulators", "design": {"substrate": "CuBSe2", "film": "NiSi2", "fit": 1}, "method": "One abrupt interface between two stoichiometric slabs in vacuum, at 0 K, with the film strained to the substrate. Each crystal was relaxed beforehand in r²SCAN+rVV10 in VASP. The learned potential PET-MAD ranked its faces and endings, and with D3 chose the arrangement, and but for a ferromagnet set the film's thinning and inner displacements and each slab's far face, which DFT holds as they are. r²SCAN+rVV10 in our DFT code (PAW, 480 eV, dipole correction) relaxed up to 6 Å on each side of the interface, and the same atoms of each slab alone, for up to three pairs of endings. The values are those of the pair with the highest work of separation less what its two cuts cost in the potential. Band edges are those of the unstrained bulk crystals in HSE06, plus any spin–orbit shift from r²SCAN in VASP, lined up by the atoms' potentials in each slab's middle, and followed to the interface along any field there.", "check_against_measurements": {"summary": "The barriers were compared with published measurements on 249 pairs, whatever face was measured and with a pair's two barriers related by its measured gap, and were 0.45 eV off for electrons and 0.53 for holes (root mean square), with the largest misses on wide gaps. Their differences between two substrates under one metal beat predicting none, though for electrons only narrowly without the gaps of over 5 eV, but those between two metals on one substrate didn't: they were 0.44 eV off against 0.38, though 70% of those measured at 0.2 eV or more had the right sign. The works were compared with those of 62 pairs, mostly from liquid drops on ceramics or glass and then raised by 28% (the median by which the solid metals' calculated surface energies exceed their liquids' measured surface tensions), and were 0.76 J/m² too high on average, most of all on nitrides, SiC and diamond, and their differences were worse than predicting none (1.04 against 0.54 J/m²). The dipole is unchecked. Where two metals' barriers were calculated to differ by 0.65 eV or more, the measured difference was typically a third of that, so a ranking of metals is the calculation's, and may not hold in real contacts. The 25 electron barriers that were calculated at 0.6 eV or less, with 1.5 eV or more for holes, were 0.5 eV too low on average. About a fifth of the library was added after this comparison: most of its magnets, ordered alloys and semimetals, every crystal of over 24 atoms, and those with Pr, Nd or a noble gas. Eleven electron barriers with those metals, seven of them Cr's, were then 0.77 eV off, or 0.43 without Cr on BN, which was 2.2 eV too low. Three more were stopped unfinished.", "properties": {"electron barrier": {"bar": "missed, with an error in a change of substrate of 0.63 eV, against a bar of 0.40 and 1.31 for predicting no change", "least_change_taken_as_resolved": "0.65 eV"}, "hole barrier": {"bar": "missed, with an error in a change of substrate of 0.80 eV, against a bar of 0.40 and 1.71 for predicting no change", "least_change_taken_as_resolved": "0.8 eV"}}, "failed": {"a barrier's change between two metals on one substrate": "an error of 0.44 eV, against a bar of 0.40 and 0.38 for predicting no change", "work of separation": "an error in a change of 1.04 J/m², against a bar of 0.45 and 0.54 for predicting no change"}}, "known_limit": "Against measurements of liquid metals on crystals with a gap, this method's works of separation did worse than predicting no change. They are those of ideal, clean faces, and can be many times the measured ones, above all on diamond, SiC and nitrides. Where a line on other endings gives only their values, their warnings weren't printed. Such an ending may have a field, charge in its bands, next to no gap or rearranged atoms, as about half of those in a test of junctions did. Our DFT code often warns that a k-mesh, which is shifted off Γ, lacks the crystal's symmetry. For 107 bulk crystals with that warning, the HSE06 gaps were within 0.1 eV of VASP's. Its effect on the slabs is untested.", "warnings": ["Nothing tests whether the two crystals would react, or whether this interface could be grown. Other faces, endings or oxygen contents can give very different values."], "caution": "Some of these results are doubtful; see the notes after them.", "substrate": {"formula": "CuBSe2", "space_group": "I-42d", "lattice_lengths_A": [5.273, 5.273, 9.643], "face": "(101)", "cells_in_the_ending": 1, "outer_planes_before_relaxing": "Cu, Se at 0.6 Å, Cu at 1.2 Å, Se at 1.9 Å", "hse06_gap_eV": 2.34, "spin_orbit_coupling_included": true, "bare_ionisation_energy_eV": 5.24, "bare_electron_affinity_eV": 2.9}, "film": {"formula": "NiSi2", "space_group": "Fm-3m", "lattice_lengths_A": [5.375, 5.375, 5.375], "face": "(110)", "cells_in_the_ending": 1, "outer_planes_before_relaxing": "NiSi₂, NiSi₂ at 1.9 Å", "bare_work_function_eV": 4.62}, "fit": "3 cells of NiSi₂(110) on 2 of CuBSe₂(101), with [001] along [010], in 58.0 Å² and 127 atoms; the film is strained by −1.9% and −3.6% in the plane and +2.5% along its normal", "values": {"electron_barrier_eV": 1.73, "hole_barrier_eV": 0.62, "work_of_separation_J_per_m2": 1.23, "shortest_distance_across_A": 2.25, "interface_dipole_eV": -0.01}, "standard_errors": {}, "definitions": {"electron_barrier_eV": "The substrate's conduction edge less the Fermi level.", "hole_barrier_eV": "The Fermi level less the substrate's valence edge.", "work_of_separation_J_per_m2": "The energy to part the interface into two relaxed slabs, with the film still strained.", "shortest_distance_across_A": "The shortest distance between an atom of the substrate and one of the film.", "interface_dipole_eV": "How far joining raises the film's levels against the substrate's, from where a common vacuum level puts them."}, "search": ["the learned potential PET-MAD, with D3's dispersion, relaxed 32 placings of 2 pairs of endings, and has a work of separation of 1.35 J/m² for this one", "CuBSe₂ ends, before relaxing and in one cell of its face, in Cu, Se at 0.6 Å, Cu at 1.2 Å, Se at 1.9 Å", "NiSi₂ ends, before relaxing and in one cell of its face, in NiSi₂, NiSi₂ at 1.9 Å"], "other_endings": ["in the same DFT with CuBSe₂ ending in Se, B at 0.4 Å, Se at 0.9 Å, B at 1.5 Å, which ranks 0.87 J/m² behind: electron barrier 1.46 eV, hole barrier 0.89 eV, dipole −0.24 eV and work of separation 0.35 J/m²"], "bonding": "shortest distance across 2.25 Å (Si–Cu, the film's atom first); contacts within 1.17 times their covalent radii and 0.7 Å of both atoms' shortest: Si–Cu 13.8 per nm² at 2.25–2.59 Å, Ni–Cu 3.5 per nm² at 2.38–2.43 Å, Ni–Se 1.7 per nm² at 2.46 Å, Si–Se 1.7 per nm² at 2.55 Å", "structure": {"cell_A": [[5.273, 0.0, 0.0], [0.0, 10.991, 0.0], [0.0, 0.0, 44.8]], "symbols": "Se B Se B Se Cu Se Cu Se B Se B Se Cu Se Cu Se B Se B Se Cu Se Cu Se B Se B Se Cu Se Cu Se B Se B Se Cu Se Cu Se B Se B Se Cu Se Cu Se B Se B Se Cu Se Cu Se B Se B Se Cu Se Cu Ni Si Si Ni Si Si Ni Si Si Ni Si Si Ni Si Si Ni Si Si Ni Si Si Ni Si Si Ni Si Si Ni Si Si Ni Si Si Ni Si Si Ni Si Si Ni Si Si Ni Si Si Ni Si Si Ni Si Si Ni Si Si Ni Si Si Ni Si Si Ni Si Si", "substrate_atoms": 64, "positions_from_the_learned_potential_A": [[3.92, 0.52, 6.95], [2.93, 1.99, 7.84], [3.73, 3.81, 7.65], [5.27, 10.91, 8.37], [1.24, 1.63, 8.77], [5.22, 3.47, 9.5], [1.57, 5.07, 10.13], [2.64, 1.29, 10.66], [3.95, 3.1, 11.47], [2.63, 4.66, 11.85], [1.08, 0.86, 12.42], [5.27, 2.55, 13.0], [1.32, 4.12, 13.36], [2.64, 0.44, 14.15], [4.2, 2.13, 14.73], [2.64, 3.82, 15.31], [1.32, 0.13, 16.1], [5.27, 1.7, 16.47], [1.08, 3.39, 17.05], [5.27, 5.08, 17.62], [3.96, 1.16, 17.99], [2.64, 2.97, 18.78], [4.22, 4.67, 19.38], [5.25, 0.84, 19.96], [1.34, 2.64, 20.7], [0.02, 4.24, 21.12], [3.79, 0.33, 21.73], [2.79, 2.09, 22.1], [3.98, 3.71, 22.6], [0.64, 10.79, 24.47], [1.88, 1.75, 23.89], [0.4, 3.47, 24.4], [1.28, 6.02, 6.95], [0.29, 7.49, 7.84], [1.09, 9.31, 7.65], [2.63, 5.41, 8.37], [3.87, 7.13, 8.77], [2.58, 8.97, 9.5], [4.2, 10.56, 10.13], [0.0, 6.79, 10.66], [1.32, 8.59, 11.47], [5.27, 10.15, 11.85], [3.71, 6.36, 12.42], [2.64, 8.05, 13.0], [3.96, 9.62, 13.36], [5.27, 5.93, 14.15], [1.56, 7.62, 14.73], [5.27, 9.31, 15.31], [3.96, 5.62, 16.1], [2.64, 7.2, 16.47], [3.71, 8.89, 17.05], [2.64, 10.58, 17.62], [1.32, 6.65, 17.99], [5.27, 8.46, 18.78], [1.55, 10.17, 19.32], [2.53, 6.26, 19.99], [3.84, 8.11, 20.63], [2.63, 9.76, 21.04], [1.04, 5.92, 21.83], [5.09, 7.62, 22.19], [1.06, 9.3, 22.43], [2.02, 5.51, 24.08], [3.89, 7.24, 23.85], [2.13, 8.75, 24.4], [4.41, 10.82, 37.74], [0.56, 1.65, 37.84], [2.99, 1.65, 37.85], [1.78, 1.65, 35.75], [3.13, 10.81, 35.91], [0.43, 10.81, 35.91], [4.42, 10.81, 33.92], [0.48, 1.65, 33.92], [3.08, 1.65, 33.92], [1.78, 1.64, 32.0], [3.14, 10.8, 32.0], [0.43, 10.8, 32.0], [4.42, 10.8, 30.11], [0.5, 1.65, 30.08], [3.07, 1.65, 30.07], [1.78, 1.64, 28.18], [3.12, 10.81, 28.17], [0.45, 10.8, 28.18], [4.41, 10.81, 26.36], [0.4, 1.65, 26.27], [3.06, 1.66, 26.11], [4.41, 3.49, 37.74], [0.56, 5.32, 37.84], [2.99, 5.32, 37.85], [1.78, 5.31, 35.75], [3.13, 3.48, 35.91], [0.43, 3.48, 35.91], [4.42, 3.48, 33.92], [0.48, 5.31, 33.92], [3.08, 5.31, 33.92], [1.78, 5.31, 32.0], [3.14, 3.48, 32.0], [0.43, 3.48, 32.0], [4.42, 3.48, 30.11], [0.5, 5.32, 30.06], [3.07, 5.31, 30.07], [1.78, 5.32, 28.16], [3.11, 3.48, 28.16], [0.44, 3.49, 28.17], [4.39, 3.48, 26.4], [0.57, 5.24, 26.02], [3.09, 5.28, 26.2], [4.41, 7.15, 37.74], [0.56, 8.98, 37.84], [2.99, 8.98, 37.85], [1.78, 8.98, 35.75], [3.13, 7.15, 35.91], [0.43, 7.15, 35.91], [4.42, 7.14, 33.92], [0.48, 8.97, 33.92], [3.08, 8.97, 33.92], [1.78, 8.97, 32.0], [3.14, 7.14, 32.0], [0.43, 7.14, 32.0], [4.41, 7.13, 30.05], [0.49, 8.96, 30.08], [3.08, 8.97, 30.09], [1.79, 8.96, 28.23], [3.17, 7.12, 28.05], [0.46, 7.14, 28.08], [4.55, 7.13, 26.18], [0.57, 9.03, 26.16], [3.14, 8.99, 26.36]], "relaxed_positions_A": [[3.92, 0.52, 6.95], [2.93, 1.99, 7.84], [3.73, 3.81, 7.65], [5.27, 10.91, 8.37], [1.24, 1.63, 8.77], [5.22, 3.47, 9.5], [1.57, 5.07, 10.13], [2.64, 1.29, 10.66], [3.95, 3.1, 11.47], [2.63, 4.66, 11.85], [1.08, 0.86, 12.42], [5.27, 2.55, 13.0], [1.32, 4.12, 13.36], [2.64, 0.44, 14.15], [4.2, 2.13, 14.73], [2.64, 3.82, 15.31], [1.32, 0.13, 16.1], [5.27, 1.7, 16.47], [1.08, 3.39, 17.05], [5.27, 5.08, 17.62], [3.96, 1.16, 17.99], [2.64, 2.97, 18.78], [4.21, 4.66, 19.37], [5.24, 0.82, 19.95], [1.32, 2.63, 20.68], [0.02, 4.22, 21.12], [3.78, 0.33, 21.73], [2.75, 2.08, 22.07], [3.97, 3.7, 22.59], [0.69, 10.77, 24.53], [1.87, 1.74, 23.88], [0.39, 3.45, 24.43], [1.28, 6.02, 6.95], [0.29, 7.49, 7.84], [1.09, 9.31, 7.65], [2.63, 5.41, 8.37], [3.87, 7.13, 8.77], [2.58, 8.97, 9.5], [4.2, 10.56, 10.13], [0.0, 6.79, 10.66], [1.32, 8.59, 11.47], [5.27, 10.15, 11.85], [3.71, 6.36, 12.42], [2.64, 8.05, 13.0], [3.96, 9.62, 13.36], [5.27, 5.93, 14.15], [1.56, 7.62, 14.73], [5.27, 9.31, 15.31], [3.96, 5.62, 16.1], [2.64, 7.2, 16.47], [3.71, 8.89, 17.05], [2.64, 10.58, 17.62], [1.32, 6.65, 17.99], [5.27, 8.46, 18.78], [1.55, 10.16, 19.33], [2.53, 6.26, 19.99], [3.85, 8.1, 20.62], [2.63, 9.74, 21.05], [1.04, 5.89, 21.82], [5.08, 7.59, 22.18], [1.05, 9.3, 22.43], [2.02, 5.49, 24.1], [3.9, 7.21, 23.84], [2.12, 8.69, 24.4], [4.41, 10.82, 37.83], [0.56, 1.65, 37.93], [2.98, 1.66, 37.94], [1.77, 1.65, 35.85], [3.12, 10.81, 36.0], [0.43, 10.81, 36.0], [4.41, 10.81, 34.01], [0.48, 1.65, 34.01], [3.07, 1.65, 34.01], [1.78, 1.64, 32.1], [3.13, 10.8, 32.1], [0.42, 10.8, 32.1], [4.42, 10.8, 30.2], [0.49, 1.65, 30.15], [3.07, 1.65, 30.15], [1.78, 1.64, 28.25], [3.14, 10.81, 28.22], [0.44, 10.79, 28.24], [4.43, 10.8, 26.42], [0.42, 1.64, 26.29], [3.06, 1.64, 26.14], [4.41, 3.49, 37.83], [0.56, 5.32, 37.93], [2.98, 5.32, 37.94], [1.77, 5.31, 35.85], [3.12, 3.48, 36.0], [0.43, 3.48, 36.0], [4.41, 3.48, 34.01], [0.48, 5.31, 34.01], [3.07, 5.31, 34.01], [1.78, 5.31, 32.1], [3.13, 3.48, 32.1], [0.42, 3.48, 32.1], [4.42, 3.48, 30.2], [0.5, 5.32, 30.12], [3.05, 5.31, 30.13], [1.78, 5.31, 28.21], [3.12, 3.47, 28.22], [0.43, 3.48, 28.23], [4.4, 3.47, 26.44], [0.58, 5.24, 26.07], [3.08, 5.26, 26.23], [4.41, 7.15, 37.83], [0.56, 8.98, 37.93], [2.98, 8.98, 37.94], [1.77, 8.98, 35.85], [3.12, 7.15, 36.0], [0.43, 7.15, 36.0], [4.41, 7.14, 34.01], [0.48, 8.97, 34.01], [3.07, 8.97, 34.01], [1.78, 8.97, 32.1], [3.13, 7.14, 32.1], [0.42, 7.14, 32.1], [4.41, 7.13, 30.13], [0.5, 8.96, 30.15], [3.07, 8.97, 30.16], [1.79, 8.96, 28.28], [3.18, 7.12, 28.09], [0.44, 7.13, 28.12], [4.53, 7.12, 26.22], [0.58, 9.0, 26.21], [3.14, 8.99, 26.38]], "largest_force_eV_per_A": 0.016}, "notes_on_the_results": {"warnings": ["The interface has rearranged, moving an atom of Cu in CuBSe₂ by 1.3 Å. The work includes that, and another search could end elsewhere."]}, "run_times": ["structure search with the learned potential PET-MAD and D3 (127 atoms): 225 s on 16 vCPUs (AMD EPYC).", "r²SCAN+rVV10 potentials and edges of a bulk crystal in our DFT code (8 atoms): 9 s on 16 vCPUs (AMD EPYC).", "HSE06 band edges of a bulk crystal in our DFT code (8 atoms): 15 s on 16 vCPUs (AMD EPYC).", "r²SCAN+rVV10 relaxation of a slab in our DFT code, 5 runs (63 to 127 atoms): 96 to 438 s each on 16 vCPUs (AMD EPYC, Intel Xeon).", "r²SCAN+rVV10 single point of a slab in our DFT code, 5 runs (63 to 127 atoms): 62 to 446 s each on 16 vCPUs (AMD EPYC, Intel Xeon)."]}